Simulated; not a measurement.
{"subject": "a clean grain boundary", "material": "IrAl (CsCl type)", "boundary": "Σ31 (7-32)[11-2] symmetric tilt boundary", "method": "Plane-wave PAW DFT in our DFT code, at 0 K, without vibrations or spin–orbit coupling. The cell is a periodic bicrystal of 132 atoms, with two equivalent boundaries about 13 Å apart. r²SCAN relaxed its atoms (to 0.01 eV/Å, from a shaken start in place of the program's test for saddles) and its third vector, with the other two held at r²SCAN's bulk lattice. The boundary's energy is the bicrystal's excess over the perfect crystal, on the same k-points in the plane. The work of separation is the energy to part one boundary into two faces in the same repeat, so it has no plastic work and no larger reconstruction. The faces are as the cut leaves them, and may keep part of the boundary. r²SCAN relaxed the faces on a coarser mesh, and their energy is on the bicrystal's. The values in PBEsol and RPBE are single points on r²SCAN's structures, scaled evenly to each method's own bulk volume. The bicrystal's mesh has 48 k-points, a Gaussian smearing of 0.15 eV is extrapolated to none, and the smooth cutoff's middle is 570 eV in r²SCAN, 450 eV in PBEsol and 450 eV in RPBE. The search for lower electronic states was on for these energies.", "search": "Potentials only proposed the structures. 1,173 trials, many with annealing, varied the grains' slide and the boundary's number of atoms, in one coincidence cell alone, at the crystal's own composition. Most ran on the learned potential NEP89, and the learned potential PET-MAD ranked the best. The first two searches, which were independent, ended on the same energy. r²SCAN relaxed 4 candidates, and this is the lowest that ended soundly, or the simplest within 0.003 J/m² plus 0.7% of it. The cut is the weakest that the potential found among 116 flat and wavy ones, with the two weakest compared in r²SCAN.", "lab_check": "Our energies of conducting compounds' boundaries have no lab check, as we found no usable measurement.", "our_tests": "These are of samples from all our crystals. Of 62 boundaries searched again, about three times as long and from other seeds, 4 fell by 3 to 5% in energy and no other by over 1%. In 30, grains 1.7 times as thick changed the energy by 1.3% on average (at most 6.5%), and the excess volume by 0.03 Å (10% of its mean). Relaxing 13 again, with no symmetry and the program's own tolerances and test for saddles, left 12 within 0.5%, while one grain of the other transformed. On six, VASP's r²SCAN was within 3% of our DFT code's in the work of separation, and in the energy within 4%, or 0.003 J/m² for a twin of 0.02.", "doubts": ["Its work of separation is an upper bound, as a larger repeat or a further search may find a weaker cut."], "geometry": {"relation": "The upper grain is the lower one turned by 180° about the boundary's normal.", "disorientation_deg": 52.2, "lower_grain's_directions": {"x": "[11-2]", "y": "[285]"}, "r²SCAN_lattice_constants_A": [2.994, 2.994, 2.994], "in_series": ["symmetric tilt about [11-2], at 52.2° (the tilt angle, which is 0° on (1-10))"]}, "boundary_energy_J_m2": {"r²SCAN": 1.571, "PBEsol": 1.526, "RPBE": 1.333}, "work_of_separation_J_m2": {"r²SCAN": 3.44, "PBEsol": 3.64, "RPBE": 2.83}, "agreement": "The methods agree on the sign of the boundary's energy, and span 15% of r²SCAN's value. The methods agree on the sign of the work of separation, and span 24% of r²SCAN's value.", "r²SCAN_form": {"about": "A bond joins unlike atoms within 3.24 Å, so any between like atoms go uncounted. An atom is disturbed if its nearest shells, of twelve or more atoms, lie, as a root mean square, over a tenth of the shortest bond from their places in either grain. A hole's radius is the distance from its middle to the nearest nucleus. Counts are for one boundary.", "excess_volume_A3_per_A2": 0.5, "repeat_in_coincidence_cells": 1, "repeat's_area_A2": 70.6, "the_boundary's_plane_is": "no mirror or glide plane", "disturbed_atoms_per_nm2": 34.0, "net_bonds_missing_per_nm2": 15.6, "bonds_cut_in_separation_per_nm2": 25.5, "shortest_distances_A": {"bicrystal": {"Al–Al": 2.49, "Al–Ir": 2.41, "Ir–Ir": 2.5}, "bulk": {"Al–Al": 2.99, "Al–Ir": 2.59, "Ir–Ir": 2.99}}, "roomiest_hole's_radius_A": {"bicrystal": 2.28, "bulk": 1.67}}, "r²SCAN_sites": {"about": "The 12 most disturbed of the boundary's unlike sites, and then the bulk's.", "columns": ["element", "height_over_the_boundary_A", "in_each_repeat", "bonds", "shortest_bond_A", "mean_bond_A", "voronoi_volume_A3", "bader_charge_e"], "rows": [["Al", 0.1, 1, 7, 2.47, 2.59, 14.5, 2.22], ["Ir", 0.09, 1, 7, 2.48, 2.55, 14.1, -3.16], ["Al", 0.14, 1, 8, 2.66, 2.86, 17.4, 2.03], ["Al", 0.09, 1, 8, 2.56, 2.71, 15.5, 2.16], ["Ir", 0.09, 1, 8, 2.59, 2.67, 15.0, -2.61], ["Ir", 0.53, 1, 7, 2.5, 2.71, 16.7, -2.0], ["Al", -1.16, 1, 6, 2.41, 2.63, 14.2, 2.08], ["Ir", -1.16, 1, 6, 2.41, 2.57, 14.0, -1.95], ["Ir", 1.35, 1, 6, 2.42, 2.57, 14.0, -1.95], ["Al", 1.33, 1, 6, 2.44, 2.57, 13.9, 2.14], ["Al", -1.35, 1, 7, 2.59, 2.72, 16.1, 2.09], ["Ir", -1.63, 1, 7, 2.54, 2.61, 15.4, -2.3], ["Ir", "bulk", null, 8, 2.59, 2.59, 13.4, -2.33], ["Al", "bulk", null, 8, 2.59, 2.59, 13.4, 2.33]]}, "r²SCAN_other_forms": [{"repeat_in_coincidence_cells": 1, "boundary_energy_J_m2": 1.58, "excess_volume_A3_per_A2": 0.47}, {"repeat_in_coincidence_cells": 1, "boundary_energy_J_m2": 1.672, "excess_volume_A3_per_A2": 0.55}], "r²SCAN_structure": {"about": "The relaxed bicrystal, in Cartesian Å. One boundary lies at z = 13.05, and the other at about 0.", "cell": [[7.333, 0.0, 0.0], [2.444, 9.623, 0.0], [0.0, 0.0, 26.093]], "atoms": ["Al 5.41 8.75 0.09", "Ir 2.96 8.02 0.09", "Ir 4.18 4.03 0.09", "Al 1.61 3.26 0.10", "Al 6.63 5.08 0.14", "Ir 5.34 0.15 0.53", "Al 0.50 0.77 1.33", "Ir 1.71 5.60 1.35", "Al 4.20 6.32 1.47", "Ir 2.96 1.57 1.48", "Al 5.48 2.39 1.63", "Ir 6.62 7.14 1.81", "Al 9.01 7.98 2.21", "Ir 7.85 3.11 2.32", "Al 3.02 3.88 2.58", "Ir 4.23 8.70 2.65", "Al 6.67 9.49 2.88", "Ir 5.44 4.64 2.94", "Al 7.84 5.46 3.44", "Ir 6.62 0.65 3.45", "Al 1.79 1.43 3.76", "Ir 3.01 6.24 3.82", "Al 5.46 6.99 4.08", "Ir 4.23 2.19 4.12", "Ir 7.88 7.80 4.53", "Al 6.65 2.99 4.54", "Al 3.01 8.56 4.89", "Ir 1.80 3.76 4.95", "Al 4.25 4.53 5.24", "Ir 5.47 9.34 5.27", "Ir 6.67 5.31 5.67", "Al 5.43 0.50 5.70", "Ir 0.57 1.28 6.05", "Al 1.80 6.09 6.05", "Al 3.04 2.05 6.41", "Ir 4.27 6.86 6.44", "Ir 5.46 2.84 6.81", "Al 6.68 7.65 6.83", "Ir 9.13 8.41 7.15", "Al 7.92 3.60 7.19", "Al 4.28 9.19 7.53", "Ir 3.06 4.39 7.58", "Ir 4.25 0.36 7.97", "Al 5.47 5.18 8.02", "Ir 7.93 5.94 8.30", "Al 6.69 1.13 8.34", "Ir 1.84 1.90 8.69", "Al 3.07 6.72 8.70", "Ir 5.50 7.52 9.13", "Al 4.26 2.71 9.16", "Ir 6.71 3.46 9.42", "Al 7.93 8.27 9.49", "Ir 3.09 9.06 9.73", "Al 1.90 4.25 9.81", "Ir 4.30 5.07 10.32", "Al 2.99 0.20 10.45", "Ir 5.47 0.98 10.60", "Al 6.72 5.82 10.67", "Ir 1.90 6.63 10.93", "Al 0.70 1.72 10.98", "Ir 3.10 2.56 11.42", "Al 4.27 7.38 11.69", "Al 5.55 3.34 11.77", "Ir 6.74 8.14 11.80", "Al 9.34 8.97 11.89", "Ir 8.04 4.08 11.89", "Al 4.37 0.87 13.13", "Ir 6.82 1.60 13.14", "Ir 5.60 5.59 13.14", "Al 8.16 6.36 13.14", "Al 3.14 4.55 13.18", "Ir 4.44 9.47 13.58", "Al 9.28 8.86 14.37", "Ir 8.07 4.02 14.39", "Al 5.58 3.31 14.52", "Ir 6.81 8.06 14.53", "Al 4.30 7.23 14.67", "Ir 3.15 2.48 14.86", "Al 0.77 1.64 15.25", "Ir 1.93 6.51 15.37", "Al 6.76 5.74 15.62", "Ir 5.55 0.92 15.69", "Al 3.11 0.13 15.92", "Ir 4.33 4.98 15.99", "Al 1.94 4.17 16.48", "Ir 3.16 8.98 16.49", "Al 7.99 8.19 16.80", "Ir 6.77 3.39 16.87", "Al 4.32 2.63 17.13", "Ir 5.55 7.44 17.17", "Ir 1.90 1.82 17.57", "Al 3.12 6.64 17.59", "Al 6.76 1.06 17.93", "Ir 7.98 5.86 18.00", "Al 5.53 5.10 18.28", "Ir 4.31 0.29 18.32", "Ir 3.11 4.31 18.72", "Al 4.34 9.12 18.74", "Ir 9.20 8.35 19.10", "Al 7.98 3.53 19.10", "Al 6.74 7.58 19.46", "Ir 5.51 2.77 19.48", "Ir 4.32 6.78 19.85", "Al 3.09 1.97 19.88", "Ir 0.65 1.21 20.20", "Al 1.85 6.02 20.24", "Al 5.49 0.43 20.57", "Ir 6.72 5.23 20.63", "Ir 5.53 9.26 21.01", "Al 4.30 4.44 21.07", "Ir 1.85 3.68 21.35", "Al 3.09 8.49 21.38", "Ir 7.94 7.73 21.74", "Al 6.71 2.91 21.75", "Ir 4.28 2.10 22.18", "Al 5.52 6.91 22.21", "Ir 3.06 6.16 22.47", "Al 1.85 1.36 22.54", "Ir 6.69 0.56 22.78", "Al 7.88 5.37 22.85", "Ir 5.48 4.55 23.37", "Al 6.79 9.43 23.49", "Ir 4.31 8.65 23.64", "Al 3.06 3.80 23.72", "Ir 7.87 3.00 23.98", "Al 9.08 7.91 24.03", "Ir 6.68 7.06 24.46", "Al 5.51 2.25 24.74", "Al 4.23 6.29 24.82", "Ir 3.04 1.49 24.85", "Al 0.44 0.65 24.94", "Ir 1.74 5.54 24.94"]}, "run_times": ["search for the boundary's low forms, on the learned potential NEP89 (in LAMMPS) and the learned potential PET-MAD, 2 runs: 866 to 1,466 s each on 16 vCPUs (AMD EPYC).", "r²SCAN relaxation of the bulk, in our DFT code (2 atoms): 16 s on 16 vCPUs (AMD EPYC).", "r²SCAN relaxation of one form of the boundary, with single points of it and of the perfect crystal, in our DFT code (132 atoms): 356 s on 32 vCPUs (Intel Xeon).", "r²SCAN relaxation of one form of the boundary, with single points of it and of the perfect crystal, in our DFT code, 3 runs (128 atoms): 696 to 857 s each on 16 vCPUs (AMD EPYC, Intel Xeon).", "r²SCAN single points of the bicrystal and the perfect crystal, in our DFT code, 3 runs (128 to 132 atoms): 1,061 to 2,345 s each on 32 vCPUs (AMD EPYC, Intel Xeon).", "search for the weakest cut, on the learned potential PET-MAD (132 atoms): 78 s on 16 vCPUs (AMD EPYC).", "r²SCAN relaxation and single point of the cleaved cell, in our DFT code, 2 runs (132 atoms): 959 to 1,050 s each on 32 vCPUs (AMD EPYC, Intel Xeon).", "PBEsol relaxation of the bulk, in our DFT code (2 atoms): 14 s on 16 vCPUs (AMD EPYC).", "PBEsol single points of the bicrystal and the perfect crystal, in our DFT code (132 atoms): 610 s on 32 vCPUs (AMD EPYC).", "PBEsol single point of the cleaved cell, in our DFT code (132 atoms): 380 s on 32 vCPUs (AMD EPYC).", "RPBE relaxation of the bulk, in our DFT code (2 atoms): 12 s on 16 vCPUs (AMD EPYC).", "RPBE single points of the bicrystal and the perfect crystal, in our DFT code (132 atoms): 655 s on 32 vCPUs (Intel Xeon).", "RPBE single point of the cleaved cell, in our DFT code (132 atoms): 440 s on 32 vCPUs (AMD EPYC)."]}